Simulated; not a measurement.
{"property": "how strain changes a point defect's energies", "host": "4H-SiC", "formula": "SiC", "defect": "Mg on a site of Si paired with Mg on a site of Si", "symbol": "Mg_Si–Mg_Si", "method": "Plane-wave PAW DFT, in a supercell of 400 sites with one k-point at Γ, Gaussian smearing of 0.01 eV and no symmetry, at 0 K and without vibrations, dispersion or spin–orbit coupling. Each charge starts from its own lowest site, structure and spin, which a search of many sites, rebonded shapes and random moves had found in r²SCAN and HSE06, without strain and with an older build. HSE06 relaxed the atoms to 0.005 eV/Å without strain, and to 0.01 at each strain of the series. DD-r²SCAN and r²SCAN each moved the atoms again, without strain. Each method has its own lattice and elastic constants, and its cutoff's middle is 390 eV in HSE06, 450 eV in DD-r²SCAN and 450 eV in r²SCAN. DD-r²SCAN is a dielectric-dependent global hybrid on r²SCAN, whose 15.1% of exact exchange is the inverse of r²SCAN's optical permittivity. G₀W₀ gives only the slope of the host's gap, on r²SCAN's orbitals and lattice and among 6×6×2 k-points. Each relaxed cell was searched for lower electronic states, with an open shell's net spin held. A strained one starts from the unstrained structure and magnetic order, so another form may come lower under strain. Dipoles come from the stress less the perfect supercell's, averaged over the defect's own symmetry. Charged formation energies have Kumagai and Oba's correction, with r²SCAN's static permittivity and its slope in the strain. Their dipoles take the band edge's own slope, in place of the program's estimated offset.", "known_error": "Against measurements, and as a share of their mean size, HSE06 missed the volumes of 12 dopants in Si, Ge, GaAs and diamond by 20% on average, the pressure shifts of 16 levels in Si, Ge, GaAs and InP by 19%, and the traceless dipoles of 6 defects in Si and diamond by 26%, with every clear sign right. Most of those levels' shifts are largely the band's own. No other host was checked, and so no oxide or nitride.", "definitions": "Strain and stress are positive in tension. The conventional cell's a lies along x and its b in the plane of x and y, and tensors are listed as xx, yy, zz, yz, xz and xy. The elastic dipole is minus the formation energy's slope in the strain, with the atoms' chemical potentials fixed. The relaxation volume is that energy's slope in the pressure, where 1 Å³ is 6.24 meV/GPa. It's the crystal's change of volume at a fixed number of sites. An atom's listed neighbours are only its nearest, and may leave out bonds that are over about a tenth longer. A charged defect's values depend on where its electrons go, and have the Fermi level tied to the valence band's top unless they name the conduction band. Where a strain splits either edge, dipoles and slopes take its mean, while the series takes the highest valence state and the lowest conduction one. Under biaxial strain the crystal is a film on the named plane with a free face, and under uniaxial stress a bar along the named direction with free sides, both by linear elasticity. Slopes are for the printed orientation under each equivalent plane or direction. The series takes at each sign the one that lowers the energy most, as if the defect could turn. Each charge is oriented and turned by itself, so the difference of two charges' printed slopes needn't be a level's. The values hold only for the printed form and its copies under the host's symmetry. Any form on an unlike site or along an unlike bond (basal instead of along c, or the reverse) wasn't strained, though it can lie close in energy and have slopes of the other sign.", "notes": ["At the charge +1: Another spin lay close in the search, so the spin is uncertain.", "At the charge 0: Another spin lay close in the search, so the spin is uncertain.", "At the charge -1: Another spin lay close in the search, so the spin is uncertain.", "By the search it can also take the charge -4, -3 and -2, at which it wasn't strained."], "host_crystal": {"space_group": "P6_3mc", "a_b_c_Å": {"HSE06": [3.073, 3.073, 10.056], "DD-r²SCAN": [3.069, 3.069, 10.048], "r²SCAN": [3.078, 3.078, 10.077]}, "volume_per_atom_Å3": {"HSE06": 10.28, "DD-r²SCAN": 10.25, "r²SCAN": 10.33}, "bulk_modulus_GPa": {"HSE06": 233, "DD-r²SCAN": 235, "r²SCAN": 227}, "elastic_constants_in_HSE06_GPa": {"C11": 528, "C12": 115, "C13": 58, "C33": 577, "C44": 171, "C66": 207}, "band_gap_eV": {"HSE06": 3.15, "DD-r²SCAN": 3.51, "r²SCAN": 2.61}, "gap_under_pressure_meV_per_GPa": {"HSE06": 2.4, "DD-r²SCAN": 3.0, "r²SCAN": 2.2, "G₀W₀": 4.4}, "dipole_to_add_per_unit_charge_for_the_conduction_band_in_HSE06_eV": [-2.6, -2.6, 6.7, 0.0, 0.0, 0.0]}, "states": [{"charge": 1, "net_spin_μB": 5, "structure_in_HSE06": {"point_group_within_0.04_Å": "m", "in_words": "One Mg has 4 C at 2.08 to 2.12 Å, and lies on a site of Si, which in the perfect crystal has 4 neighbours at a mean 1.88 Å. One Mg has 4 C at 2.06 to 2.12 Å, and lies on a site of Si, which in the perfect crystal has 4 neighbours at a mean 1.89 Å. The largest moments, in μB, are 0.53 on C, 0.39 on C, 0.39 on C and 0.36 on C.", "nearest_atoms_Å": ["Mg -0.77 0.44 -1.27", "Mg 0.77 -0.44 1.27", "C -0.97 0.56 0.79", "C 0.75 -0.43 3.38", "C -0.79 -1.56 -1.93", "C -2.51 1.45 -1.92", "C 0.96 1.47 -1.93", "C 2.50 0.57 0.59", "C 0.76 -2.45 0.59"]}, "Bader_charges_and_volumes_in_HSE06": "Mg +1.61 e and 5.3 Å³; Mg +1.60 e and 5.4 Å³; the perfect host's C -2.87 e and 16.3 Å³; the perfect host's Si +2.87 e and 4.3 Å³", "elastic_dipole_eV": {"HSE06": [23.2, 22.7, 19.9, 0.7, -1.3, -0.4], "DD-r²SCAN": [23.4, 22.9, 19.7, 0.7, -1.2, -0.4], "r²SCAN": [22.1, 21.7, 19.4, 0.7, -1.3, -0.4]}, "relaxation_volume_Å3": {"HSE06": 15.1, "DD-r²SCAN": 15.0, "r²SCAN": 14.9}, "relaxation_volume_with_the_Fermi_level_at_the_conduction_band_Å3": {"HSE06": 15.5, "DD-r²SCAN": 15.5, "r²SCAN": 15.2}, "slopes_of_the_formation_energy": {"meV_per_%_of_biaxial_strain": {"(0 0 1)": {"HSE06": -419, "DD-r²SCAN": -426, "r²SCAN": -404}}, "meV_per_%_of_strain_under_uniaxial_stress": {"[1 0 0], [0 1 0]": {"HSE06": -169, "DD-r²SCAN": -173, "r²SCAN": -164}, "[1 1 0]": {"HSE06": -160, "DD-r²SCAN": -164, "r²SCAN": -156}}}}, {"charge": 0, "net_spin_μB": 2, "structure_in_HSE06": {"point_group_within_0.04_Å": "m", "in_words": "One Mg has 4 C at 2.08 to 2.13 Å, and lies on a site of Si, which in the perfect crystal has 4 neighbours at a mean 1.89 Å. One Mg has 4 C at 2.05 to 2.18 Å, and lies on a site of Si, which in the perfect crystal has 4 neighbours at a mean 1.88 Å. The largest moments, in μB, are 0.50 on C, 0.40 on C, 0.40 on C and -0.40 on C.", "nearest_atoms_Å": ["Mg 0.00 0.85 1.26", "Mg 0.00 -0.85 -1.26", "C 1.72 0.06 -1.88", "C -1.72 0.06 -1.88", "C 0.00 -1.18 0.81", "C 1.75 1.87 0.61", "C -1.75 1.87 0.61", "C 0.00 0.84 3.38", "C 0.00 -2.94 -1.87"]}, "Bader_charges_and_volumes_in_HSE06": "Mg +1.60 e and 5.4 Å³; Mg +1.63 e and 5.0 Å³", "elastic_dipole_eV": {"HSE06": [25.9, 21.0, 18.7, -2.3, 0.0, 0.0], "DD-r²SCAN": [26.2, 21.0, 18.8, -2.1, 0.0, 0.0], "r²SCAN": [25.1, 19.0, 18.5, -1.9, 0.0, 0.0]}, "relaxation_volume_Å3": {"HSE06": 15.0, "DD-r²SCAN": 15.0, "r²SCAN": 14.7}, "slopes_of_the_formation_energy": {"meV_per_%_of_biaxial_strain": {"(0 0 1)": {"HSE06": -431, "DD-r²SCAN": -438, "r²SCAN": -408}}, "meV_per_%_of_strain_under_uniaxial_stress": {"[1 0 0]": {"HSE06": -200, "DD-r²SCAN": -206, "r²SCAN": -200}, "[1 1 0], [0 1 0]": {"HSE06": -156, "DD-r²SCAN": -159, "r²SCAN": -145}}}}, {"charge": -1, "net_spin_μB": 3, "structure_in_HSE06": {"point_group_within_0.04_Å": "1", "in_words": "One Mg has 4 C at 2.05 to 2.16 Å, and lies on a site of Si, which in the perfect crystal has 4 neighbours at a mean 1.88 Å. One Mg has 4 C at 2.05 to 2.16 Å, and lies on a site of Si, which in the perfect crystal has 4 neighbours at a mean 1.89 Å. The largest moments, in μB, are 0.51 on C, 0.44 on C, 0.42 on C and 0.12 on C.", "nearest_atoms_Å": ["Mg -0.75 0.45 -1.26", "Mg 0.75 -0.45 1.27", "C 0.76 -2.39 0.60", "C 0.93 1.43 -1.92", "C -0.99 0.56 0.80", "C -2.49 1.41 -1.89", "C 0.74 -0.41 3.35", "C -0.79 -1.60 -1.93", "C 2.51 0.58 0.57"]}, "Bader_charges_and_volumes_in_HSE06": "Mg +1.62 e and 5.1 Å³; Mg +1.62 e and 5.1 Å³", "elastic_dipole_eV": {"HSE06": [23.4, 19.9, 23.1, 3.1, -2.3, -0.9], "DD-r²SCAN": [23.6, 20.0, 23.3, 3.2, -2.3, -0.9], "r²SCAN": [22.3, 18.9, 22.3, 2.7, -2.2, -0.9]}, "relaxation_volume_Å3": {"HSE06": 15.2, "DD-r²SCAN": 15.2, "r²SCAN": 15.0}, "relaxation_volume_with_the_Fermi_level_at_the_conduction_band_Å3": {"HSE06": 14.9, "DD-r²SCAN": 14.7, "r²SCAN": 14.6}, "slopes_of_the_formation_energy": {"meV_per_%_of_biaxial_strain": {"(0 0 1)": {"HSE06": -386, "DD-r²SCAN": -394, "r²SCAN": -373}}, "meV_per_%_of_strain_under_uniaxial_stress": {"[1 0 0]": {"HSE06": -174, "DD-r²SCAN": -178, "r²SCAN": -169}, "[1 1 0]": {"HSE06": -133, "DD-r²SCAN": -137, "r²SCAN": -130}, "[0 1 0]": {"HSE06": -152, "DD-r²SCAN": -156, "r²SCAN": -148}}}}], "levels": [{"transition": "(+1/0)", "above_the_valence_band_eV": {"HSE06": 0.35, "DD-r²SCAN": 0.48, "r²SCAN": 0.11}, "growth_of_its_distance_from_the_valence_band_meV_per_GPa": {"HSE06": 0, "DD-r²SCAN": 0, "r²SCAN": -1}, "growth_of_its_distance_from_the_conduction_band_meV_per_GPa": {"HSE06": 3, "DD-r²SCAN": 3, "r²SCAN": 3}}, {"transition": "(0/-1)", "above_the_valence_band_eV": {"HSE06": 0.69, "DD-r²SCAN": 0.82, "r²SCAN": 0.44}, "growth_of_its_distance_from_the_valence_band_meV_per_GPa": {"HSE06": 1, "DD-r²SCAN": 1, "r²SCAN": 1}, "growth_of_its_distance_from_the_conduction_band_meV_per_GPa": {"HSE06": 1, "DD-r²SCAN": 2, "r²SCAN": 1}}], "agreement_of_the_methods": "Each of the defect's volumes and slopes has 3 methods. Of the 15 that aren't close to zero, they agree on every sign, and their range is a median 5% of the largest size.", "series_in_HSE06": {"hydrostatic_pressure": {"volume_change_%": [-1.5, 0.0, 1.5], "pressure_GPa": [3.6, 0.0, -3.38], "band_gap_eV": [3.154, 3.146, 3.137], "charge_+1": {"change_in_formation_energy_meV": [329, 0, -328], "the_same_at_the_conduction_band_meV": [337, 0, -336], "mean_distance_from_Mg_to_its_4_nearest_C_Å": [2.09, 2.104, 2.118]}, "charge_0": {"change_in_formation_energy_meV": [328, 0, -327], "mean_distance_from_Mg_to_its_4_nearest_C_Å": [2.089, 2.103, 2.117]}, "charge_-1": {"change_in_formation_energy_meV": [332, 0, -331], "mean_distance_from_Mg_to_its_4_nearest_C_Å": [2.079, 2.093, 2.106]}, "(+1/0)_above_the_valence_band_eV": [0.35, 0.351, 0.351], "(0/-1)_above_the_valence_band_eV": [0.696, 0.691, 0.687]}, "biaxial_strain_on_(0 0 1)": {"strain_%": [-2.0, -1.0, 0.0, 1.0, 2.0], "stress_GPa": [-13.71, -6.58, 0.0, 6.06, 11.62], "volume_change_per_unit_strain": 1.8, "band_gap_eV": [2.986, 3.073, 3.146, 3.145, 3.042], "rise_of_the_valence_top_beyond_its_mean_slope_meV": [14, 3, 0, 62, 158], "charge_+1": {"change_in_formation_energy_meV": [773, 403, 0, -380, -768], "the_same_at_the_conduction_band_meV": [613, 330, 0, -381, -872], "mean_distance_from_Mg_to_its_4_nearest_C_Å": [2.069, 2.087, 2.104, 2.123, 2.141]}, "charge_0": {"change_in_formation_energy_meV": [799, 416, 0, -444, -912], "mean_distance_from_Mg_to_its_4_nearest_C_Å": [2.067, 2.084, 2.103, 2.122, 2.141]}, "charge_-1": {"change_in_formation_energy_meV": [698, 369, 0, -460, -974], "mean_distance_from_Mg_to_its_4_nearest_C_Å": [2.058, 2.075, 2.093, 2.111, 2.129]}, "(+1/0)_above_the_valence_band_eV": [0.377, 0.364, 0.351, 0.287, 0.207], "(0/-1)_above_the_valence_band_eV": [0.59, 0.644, 0.691, 0.676, 0.629]}, "uniaxial_stress_along_[1 0 0]_unless_another_is_named": {"strain_%": [-1.0, 0.0, 1.0], "stress_GPa": [-5.12, 0.0, 4.87], "volume_change_per_unit_strain": 0.71, "band_gap_eV": [3.04, 3.146, 3.068], "rise_of_the_valence_top_beyond_its_mean_slope_meV": [55, 0, 50], "charge_+1": {"direction": ["[1 1 0]", null, "[1 0 0]"], "change_in_formation_energy_meV": [200, 0, -137], "the_same_at_the_conduction_band_meV": [94, 0, -215], "mean_distance_from_Mg_to_its_4_nearest_C_Å": [2.096, 2.104, 2.111]}, "charge_0": {"direction": ["[1 1 0]", null, "[1 0 0]"], "change_in_formation_energy_meV": [138, 0, -209], "mean_distance_from_Mg_to_its_4_nearest_C_Å": [2.095, 2.103, 2.11]}, "charge_-1": {"direction": ["[1 1 0]", null, "[1 0 0]"], "change_in_formation_energy_meV": [58, 0, -233], "mean_distance_from_Mg_to_its_4_nearest_C_Å": [2.085, 2.093, 2.099]}, "(+1/0)_above_the_valence_band_eV": [0.289, 0.351, 0.279], "(0/-1)_above_the_valence_band_eV": [0.611, 0.691, 0.667]}}, "run_times": ["HSE06 relaxation and search for lower states of the perfect supercell, in the DFT code (400 atoms): 36 s on one H200.", "HSE06 relaxation and search for lower states, in the DFT code, 3 runs (400 atoms): 42 to 65 s each on one H100.", "HSE06 relaxations and searches for lower states under strain of the perfect supercell, in the DFT code, 3 runs (400 atoms): 63 to 113 s each on one H200.", "HSE06 relaxations and searches for lower states under strain of the perfect supercell, in the DFT code (400 atoms): 61 s on one H100.", "HSE06 relaxations and searches for lower states under strain, in the DFT code, 3 runs (400 atoms): 214 to 276 s each on one H100.", "DD-r²SCAN relaxation and search for lower states of the perfect supercell, in the DFT code (400 atoms): 45 s on one H100.", "DD-r²SCAN relaxation and search for lower states, in the DFT code, 3 runs (400 atoms): 56 to 86 s each on one H100.", "r²SCAN relaxation and search for lower states of the perfect supercell, in the DFT code (400 atoms): 122 s on 16 vCPUs (AMD EPYC).", "r²SCAN relaxation and search for lower states, in the DFT code, 3 runs (400 atoms): 556 to 765 s each on 16 vCPUs (AMD EPYC 9755, Intel Xeon 6975P-C)."]}